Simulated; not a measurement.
{"film": "amorphous In–Si oxide (In:Si = 5:1)", "defect": "an oxygen vacancy", "series": "Oxygen vacancies in amorphous In–Si oxide (In:Si = 5:1), from site to site", "method": "Plane-wave PAW DFT in our DFT code, at the one k-point (¼, ¼, ¼) and at the film's own fixed lattice. r²SCAN found the structures, with the middle of a smooth cutoff at 330 eV in the searches and then at 540 eV. HSE06, DD-PBE0 and HISS are single points at those structures, at 510 eV. DD-PBE0 has 1/ε∞ = 0.274 of exact exchange, by the film's calculated ε∞, and HISS is a double range-separated hybrid. An even number of electrons was relaxed without spin, and then tested for a lower magnetic state in r²SCAN, but in the hybrids only at saddles with a narrow gap. \"HSE06, relaxed\" is no single point, but has each structure converged again in HSE06. At each charge DFT relaxed starting structures about the site, and for a full shell that stayed there a learned potential proposed more. The lowest form at the site was taken, which needn't be the lowest in the cell. Where hops were searched, it then settled, step by step, into any lower minimum that it reaches with its electrons kept, either over less than 0.2 eV or, if that minimum is no hop away, by a way no higher than its lowest hop. Values are for the settled form unless they say otherwise. A vacancy lies at that O site of the perfect film which is left over when all O are matched to those by the least movement, so it can move while trapped electrons stay on some of the same metals. An ionised one often settles at another site, and its main level then includes that move. Annealing, which wasn't done, would let an ionised one find lower sites and the glass close up further about it, and so raise its levels. Where no other start held two electrons, some moved metals or an O by 1 to 3 Å to make room for them, and how fast such a form arises is unknown. A hop moves an O or H by over 1.5 Å to another site, or changes what an H is bonded to. It keeps any trapped electrons at every minimum and saddle on its way, and in r²SCAN has a barrier back of at least 0.15 eV. Its barrier is r²SCAN's highest saddle over the start, with no zero-point energy or correction for images. Where it has several, those within 0.1 eV of that one were tested too, and some lower ones, as where its prefactor is large. Its rate adds the waiting time over any of them that lengthens the wait by a quarter or more in some method. An untested one may still be the slowest. A rate is along that one way, and counts no time in any minimum but the start. A hop's end may fall further. A single hop may be undone, so these aren't the activation energies of diffusion. Climbing-image nudged elastic bands (NEBs) ran towards the likeliest neighbouring minima. A saddle was sought at each hump, and any that converged was relaxed down both sides, until saddles, or NEBs with no hump, joined the two ends, or a few rounds had run. The lowest hops found are given, with each sort of end in turn. Rates are from harmonic transition-state theory with quantum modes and no thermal expansion, times Skodje and Truhlar's tunnelling factor for a parabolic barrier. A prefactor is one saddle's rate divided by exp(−barrier/kT), so it includes the zero-point energy, which the barrier leaves out. Every method's rate has r²SCAN's prefactor, in which any other mode within 15 cm⁻¹ of zero counts as 15. The modes are the whole cell's, at the lower cutoff. Structures and charges are r²SCAN's. A metal counts as bonded to O and to H within 2.65 and 2.45 Å for In and 2.15 and 1.95 Å for Si. A bond to O is broken or made if it passes that by 0.15 Å on both sides. Coordinates are in Å from the O, the vacant site, the H or the middle of two H.", "film's_making": "The film is modelled by 6 cubic and periodic cells of 155 atoms, with no surface and no hydrogen of their own. They're fully oxidised (In at +3, Si at +4), so no cation dopes them, and they have no carriers. A learned potential cooled each from a melt, at 30 K/ps from 1,900 to 700 K, at no pressure. Its cations began mixed at random, and cells so small can't show whether they would separate. r²SCAN relaxed the cells to zero pressure, though a cube keeps a shear stress, mostly of 1 to 2 GPa, and aged them: it put a vacancy (neutral, and +2) or a proton at each O, or a hydride beside each metal atom, relaxed, undid that and relaxed again, and kept forms that were over 0.04 eV lower with no O–O or metal–metal bond. A wider search can still find lower ones. A sputtered or ALD film isn't made so, and its structure may differ.", "known_errors": "A random sample of defects was repeated, across some tens of amorphous oxides of In or Sn with various other cations. At the same structures, 55 r²SCAN barriers differed in VASP by 0.04 eV (root mean square; 5% of their mean). Against the RPA at the same structures, 227 barriers differed by 14% of their mean in r²SCAN, 8% in HSE06, 7% in DD-PBE0 and 18% in HISS (root mean squares). On average r²SCAN's were 7% lower, and HISS's 7% higher. The following tests are of the same methods in amorphous In–Ga–Zn oxides, and not in this film. At 34 sites r²SCAN's search was repeated with twice the effort and another seed. Of their 50 lowest barriers, 37 stayed within 0.05 eV. The rest moved by a median of 24%, and three several-fold, mostly as the defect began in another form. At the full cutoff and with opposite finite differences, 12 hops' r²SCAN prefactors moved by 0.08 of a decade (root mean square; 20%), but the harmonic approximation itself wasn't tested. Converged again in cells eight times as large, in r²SCAN at the lower cutoff, 61 barriers moved by 0.10 eV (root mean square; 12% of their mean), and most where the defect rearranges the film widely. Nine more had saddles whose filled level lay over r²SCAN's conduction edge or within 0.3 eV of it, and at least four of those ionised. Even with their electrons kept at the defect, the nine fell by 25% on average (17% in HSE06 at those structures), and two by over 75%. ", "lab_check": "Nothing that this method gives for defects in this film has been checked against measurements. Against six measured amorphous oxides with Sn or Mg, HSE06's gaps were on average 31% too narrow, and HISS's and DD-PBE0's 12 and 15% off (root mean squares). What follows is of the same method in oxides of In, Ga and Zn alone. We found no measured barrier or rate that is known to be this defect's, so these values are unchecked. Models of films' anneals and transistors' drift that were built on like calculations have missed their tests against measurements.", "cell": {"atoms": "In50 Si10 O95", "side_Å": 12.62, "film's_density_g/cm³": 6.14}, "site": "cell 6, site 67 (In2Si), an O that was chosen at random, apart from its cell's others", "charges": [{"charge": "+2", "start": {"vacant_O_site_in_the_perfect_film": {"its_metals_(and_how_many_O_each_has)": "Si at 1.63 Å (4 O), In at 2.24 Å (5 O), In at 2.30 Å (5 O)", "Bader_charge_e": -1.51, "electron's_potential_energy_over_the_mean_at_O_eV": -0.57}}, "search": "14 relaxations at neighbouring places, 17 NEBs and 25 saddles", "hops": [{"hop": "the vacancy moves", "saddles_on_the_way": 1, "film's_change": {"furthest_move": "O by 1.74 Å", "move_over_0.5_Å": "5 O and 1 In", "bonds_broken": "2 In–O", "bonds_made": "2 In–O"}, "saddle": {"its_unstable_mode_moves_most": "O", "moving_O's_metals": "Si at 1.58 Å (4 O), In at 1.96 Å (5 O)", "atoms_within_3.5_Å_of_the_moving_O_xyz": "O 0.00 0.00 0.00; Si 1.24 -0.97 0.04; In -0.91 1.31 1.13; O 0.79 -1.95 -1.16; O 2.67 -0.12 -0.21; O -1.97 -0.32 -1.84; O 1.59 -1.71 1.44; In -0.68 1.25 -2.43; In -1.41 -2.19 -1.18; O -1.55 2.38 -0.57; O 1.02 1.69 2.22; O -2.87 0.36 0.85; O 1.87 2.42 -0.30; Si 2.85 1.37 -0.98", "imaginary_wavenumber_cm⁻¹": 99}, "end": {"metals_about_the_emptied_site": "In3"}, "end_over_the_start_eV": {"r²SCAN": 0.01, "HSE06": 0.02, "DD-PBE0": 0.02, "HISS": 0.0, "HSE06, relaxed": 0.01}, "barrier_eV": {"r²SCAN": 0.41, "HSE06": 0.44, "DD-PBE0": 0.44, "HISS": 0.47, "HSE06, relaxed": 0.41}, "barrier's_range_across_methods": {"eV": 0.05, "percent_of_their_mean": 12}, "zero-point_change_eV": -0.02, "rates": {"100 °C": {"prefactor_THz": 90.0, "log10_of_the_rate_per_second": {"r²SCAN": 8.4, "HSE06": 8.1, "DD-PBE0": 8.0, "HISS": 7.6, "HSE06, relaxed": 8.4}, "range_in_decades": 0.7}, "250 °C": {"prefactor_THz": 91.0, "log10_of_the_rate_per_second": {"r²SCAN": 10.0, "HSE06": 9.8, "DD-PBE0": 9.7, "HISS": 9.5, "HSE06, relaxed": 10.0}, "range_in_decades": 0.5}, "400 °C": {"prefactor_THz": 92.0, "log10_of_the_rate_per_second": {"r²SCAN": 10.9, "HSE06": 10.7, "DD-PBE0": 10.7, "HISS": 10.5, "HSE06, relaxed": 10.9}, "range_in_decades": 0.4}}}, {"hop": "the vacancy moves", "saddles_on_the_way": 4, "at_the_highest": "a rearrangement on the way", "film's_change": {"furthest_move": "O by 1.68 Å", "move_over_0.5_Å": "14 O, 6 In and 2 Si", "bonds_broken": "10 In–O and 1 Si–O", "bonds_made": "10 In–O and 1 Si–O"}, "saddle": {"its_unstable_mode_moves_most": "O", "moving_O's_metals": "In at 1.99 Å (5 O), In at 2.15 Å (6 O)", "atoms_within_3.5_Å_of_the_moving_O_xyz": "O 0.00 0.00 0.00; In -0.49 1.91 0.25; In -1.05 -1.14 -1.50; Si 2.15 -0.59 -0.85; O 1.09 -1.07 -1.95; O 2.27 -0.92 0.74; O -1.51 0.70 -2.41; O -0.58 -1.54 2.50; O -2.72 1.38 0.11; O -0.12 1.01 2.98; O 1.39 2.46 1.52; O 2.91 0.83 -1.17; O -1.89 -2.71 -0.18; In 1.16 -2.50 1.90", "imaginary_wavenumber_cm⁻¹": 193}, "end": {"metals_about_the_emptied_site": "In2Si"}, "end_over_the_start_eV": {"r²SCAN": 1.41, "HSE06": 1.66, "DD-PBE0": 1.72, "HISS": 1.98, "HSE06, relaxed": 1.61}, "barrier_eV": {"r²SCAN": 2.15, "HSE06": 2.27, "DD-PBE0": 2.32, "HISS": 2.55, "HSE06, relaxed": 2.25}, "barrier's_range_across_methods": {"eV": 0.4, "percent_of_their_mean": 18}, "zero-point_change_eV": -0.08, "rates": {"100 °C": {"prefactor_THz": 1100.0, "log10_of_the_rate_per_second": {"r²SCAN": -13.9, "HSE06": -15.6, "DD-PBE0": -16.3, "HISS": -19.4, "HSE06, relaxed": -15.3}, "range_in_decades": 5.5}, "250 °C": {"prefactor_THz": 800.0, "log10_of_the_rate_per_second": {"r²SCAN": -5.8, "HSE06": -7.0, "DD-PBE0": -7.4, "HISS": -9.7, "HSE06, relaxed": -6.8}, "range_in_decades": 3.9}, "400 °C": {"prefactor_THz": 700.0, "log10_of_the_rate_per_second": {"r²SCAN": -1.2, "HSE06": -2.2, "DD-PBE0": -2.5, "HISS": -4.2, "HSE06, relaxed": -2.0}, "range_in_decades": 3.0}}}]}, {"charge": "0", "start": {"vacant_O_site_in_the_perfect_film": {"its_metals_(and_how_many_O_each_has)": "Si at 1.63 Å (4 O), In at 2.24 Å (5 O), In at 2.30 Å (5 O)", "Bader_charge_e": -1.51, "electron's_potential_energy_over_the_mean_at_O_eV": -0.57}, "trapped_electrons": {"of_the_highest_filled_level": "In with 3 O has 15% (and gains 0.67 e), Si with 3 O has 13% (and gains 0.71 e)", "closest_of_those_metals": "In–Si at 2.53 Å, against 2.79 in the perfect film"}}, "search": "15 relaxations at neighbouring places, 17 NEBs and 17 saddles", "ionising": "It can give electrons to the conduction band. In r²SCAN the lowest such way found has its top 1.15 eV over the start. That is only an upper bound, and has no rate, since the band lies well over its true edge at this k-point. That way is lower than any hop that was found at this charge, so in r²SCAN it would probably ionise first.", "hops": [{"hop": "the vacancy moves", "saddles_on_the_way": 1, "film's_change": {"furthest_move": "O by 1.50 Å", "move_over_0.5_Å": "2 O and 1 Si", "bonds_broken": "1 In–O", "bonds_made": "2 In–O"}, "saddle": {"its_unstable_mode_moves_most": "Si", "moving_O's_metals": "Si at 1.57 Å (3 O), In at 2.12 Å (5 O)", "atoms_within_3.5_Å_of_the_moving_O_xyz": "O 0.00 0.00 0.00; Si -1.57 -0.16 -0.01; In 1.36 1.60 -0.24; O -2.33 -0.69 1.31; In -0.34 -2.65 0.80; O -2.38 -0.87 -1.18; O 1.82 0.64 2.25; O 1.53 -1.97 1.75; O 0.26 0.33 -3.07; O 0.53 3.10 0.98; O 2.55 1.13 -1.88; Si 1.43 -0.85 2.93; O 0.50 2.83 -1.77; O -1.23 1.88 2.59", "imaginary_wavenumber_cm⁻¹": 358}, "end": {"trapped_electrons": {"of_the_highest_filled_level": "Si with 3 O has 35% (and gains 1.26 e)"}, "metals_about_the_emptied_site": "In2Si"}, "end_over_the_start_eV": {"r²SCAN": 1.05, "HSE06": 1.21, "DD-PBE0": 1.26, "HISS": 1.53, "HSE06, relaxed": 1.21}, "barrier_eV": {"r²SCAN": 1.79, "HSE06": 2.03, "DD-PBE0": 2.12, "HISS": 2.41, "HSE06, relaxed": 2.04}, "barrier's_range_across_methods": {"eV": 0.62, "percent_of_their_mean": 30}, "zero-point_change_eV": -0.07, "rates": {"100 °C": {"prefactor_THz": 360.0, "log10_of_the_rate_per_second": {"HSE06": -12.8, "DD-PBE0": -14.1, "HISS": -18.0, "HSE06, relaxed": -13.1}, "range_in_decades": 5.2}, "250 °C": {"prefactor_THz": 290.0, "log10_of_the_rate_per_second": {"HSE06": -5.0, "DD-PBE0": -5.9, "HISS": -8.7, "HSE06, relaxed": -5.2}, "range_in_decades": 3.7}, "400 °C": {"prefactor_THz": 270.0, "log10_of_the_rate_per_second": {"HSE06": -0.7, "DD-PBE0": -1.4, "HISS": -3.6, "HSE06, relaxed": -0.9}, "range_in_decades": 2.9}}, "notes": ["At the saddle, in r²SCAN, the highest filled level lies over the conduction edge or within 0.3 eV of it, so in a larger cell the band may take its electrons.", "At the saddle, in HSE06, DD-PBE0 and HISS, two electrons are unpaired, though the structure was found without spin."]}], "notes": ["The search went on past any minimum in which its electrons stayed on the same two metals, or in the same lone pair of a Sn, Sb or Ge, and counted that as its own site."]}], "note_on_the_runs": "A run of rough relaxations has up to four, with the time of all and the steps of the longest.", "run_times": ["rough r²SCAN relaxations of a search, in our DFT code, 8 runs (154 atoms): 185 to 1,110 s each on 4 vCPUs (AMD EPYC, Intel Xeon).", "rough r²SCAN bands, with their saddles and descents, in our DFT code, 34 runs (154 atoms): 380 to 6,865 s each on 4 vCPUs (AMD EPYC, Intel Xeon).", "r²SCAN saddle search and single point, in our DFT code, 4 runs (154 atoms): 319 to 1,851 s each on 8 vCPUs (AMD EPYC, Intel Xeon).", "single points in HSE06, DD-PBE0, HISS, with the search for lower states, in our DFT code, 6 runs (154 atoms): 37 to 249 s each on one H100.", "HSE06 saddle search and single point, in our DFT code, 3 runs (154 atoms): 28 to 33 s each on one H100.", "r²SCAN relaxation and single point, in our DFT code, 3 runs (154 atoms): 142 to 345 s each on 8 vCPUs (AMD EPYC, Intel Xeon).", "HSE06 relaxation and single point, in our DFT code, 3 runs (154 atoms): 24 to 48 s each on one H100.", "the whole cell's rough r²SCAN force constants, by finite differences, in our DFT code, 5 runs (154 atoms): 133 to 153 s each on one H100."]}